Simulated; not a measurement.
{"series": "Diffusion of Sb along interfaces of Ru (hcp)", "what_changes": "the liner or cap", "about": "These values are gathered from the members' own records, and the series may have further members that aren't given here. A pair of members is compared in the methods that have both. The methods disagree on it if two put it in opposite orders, each by more than any stated margin, and it's otherwise too close to tell if one is within that margin. Signs are counted likewise. A percentage is null where the mean size is within the margin. Agreement between methods doesn't show that they're right.", "quantities": [{"quantity": "activation energy in the easiest direction, in eV", "methods_and_checks": ["r²SCAN forms and saddles in the DFT code, from a learned potential's search, with the other methods as single points on those structures, scaled to their own lattices. They're at 0 K, with one defect in a small periodic cell. Each activation energy counts from the lowest state in its own cell, so an interface that binds the mover can have a higher one than the crystal and still carry more. H, B, C, N and O were made to travel only as interstitials. Guests weren't tried inside the liner or cap. This sort missed its lab check, of activation energies along wires' interfaces. Differences between liners or caps were off by 0.39 eV, or 128% of their measured size. Real liners and caps are often amorphous, and ours are crystals."], "members": [{"member": "coincidence interface of Ru(0001) with Ti-terminated TiN(111)", "r²SCAN": 3.74, "PBEsol": 3.96, "RPBE": 3.48}, {"member": "coincidence interface of Ru(0001) with β-Si3N4(0001)", "r²SCAN": 3.49, "PBEsol": 3.73, "RPBE": 3.28}], "agreement": {"margin": 0.05, "all methods": {"on_each_member's_sign": {"agree": 2, "disagree": 0}, "on_each_pair's_order": {"agree": 1, "disagree": 0}}, "PBEsol against r²SCAN": {"on_each_member's_sign": {"agree": 2, "disagree": 0}, "on_each_pair's_order": {"agree": 1, "disagree": 0}, "mean_difference": 0.23, "mean_absolute_difference_as_percent_of_the_mean_size": 6.4, "mean_absolute_difference_in_changes_between_members_as_percent_of_their_mean_size": 8.0}, "RPBE against r²SCAN": {"on_each_member's_sign": {"agree": 2, "disagree": 0}, "on_each_pair's_order": {"agree": 1, "disagree": 0}, "mean_difference": -0.235, "mean_absolute_difference_as_percent_of_the_mean_size": 6.5, "mean_absolute_difference_in_changes_between_members_as_percent_of_their_mean_size": 20.0}}}, {"quantity": "segregation energy of the lowest state, in eV (negative where it's bound)", "methods_and_checks": ["r²SCAN forms and saddles in the DFT code, from a learned potential's search, with the other methods as single points on those structures, scaled to their own lattices. They're at 0 K, with one defect in a small periodic cell. Each activation energy counts from the lowest state in its own cell, so an interface that binds the mover can have a higher one than the crystal and still carry more. H, B, C, N and O were made to travel only as interstitials. Guests weren't tried inside the liner or cap. This sort missed its lab check, of activation energies along wires' interfaces. Differences between liners or caps were off by 0.39 eV, or 128% of their measured size. Real liners and caps are often amorphous, and ours are crystals."], "members": [{"member": "coincidence interface of Ru(0001) with Ti-terminated TiN(111)", "r²SCAN": -0.87, "PBEsol": -0.96, "RPBE": -0.83}, {"member": "coincidence interface of Ru(0001) with β-Si3N4(0001)", "r²SCAN": -1.45, "PBEsol": -1.52, "RPBE": -1.38}], "agreement": {"margin": 0.05, "all methods": {"on_each_member's_sign": {"agree": 2, "disagree": 0}, "on_each_pair's_order": {"agree": 1, "disagree": 0}}, "PBEsol against r²SCAN": {"on_each_member's_sign": {"agree": 2, "disagree": 0}, "on_each_pair's_order": {"agree": 1, "disagree": 0}, "mean_difference": -0.08, "mean_absolute_difference_as_percent_of_the_mean_size": 6.9, "mean_absolute_difference_in_changes_between_members_as_percent_of_their_mean_size": 3.4}, "RPBE against r²SCAN": {"on_each_member's_sign": {"agree": 2, "disagree": 0}, "on_each_pair's_order": {"agree": 1, "disagree": 0}, "mean_difference": 0.055, "mean_absolute_difference_as_percent_of_the_mean_size": 4.7, "mean_absolute_difference_in_changes_between_members_as_percent_of_their_mean_size": 5.2}}}, {"quantity": "activation energy in the easiest direction less the perfect crystal's, in eV", "methods_and_checks": ["r²SCAN forms and saddles in the DFT code, from a learned potential's search, with the other methods as single points on those structures, scaled to their own lattices. They're at 0 K, with one defect in a small periodic cell. Each activation energy counts from the lowest state in its own cell, so an interface that binds the mover can have a higher one than the crystal and still carry more. H, B, C, N and O were made to travel only as interstitials. Guests weren't tried inside the liner or cap. This sort missed its lab check, of activation energies along wires' interfaces. Differences between liners or caps were off by 0.39 eV, or 128% of their measured size. Real liners and caps are often amorphous, and ours are crystals."], "members": [{"member": "coincidence interface of Ru(0001) with Ti-terminated TiN(111)", "r²SCAN": -0.99, "PBEsol": -1.06, "RPBE": -0.92}, {"member": "coincidence interface of Ru(0001) with β-Si3N4(0001)", "r²SCAN": -1.25, "PBEsol": -1.28, "RPBE": -1.12}], "agreement": {"margin": 0.05, "all methods": {"on_each_member's_sign": {"agree": 2, "disagree": 0}, "on_each_pair's_order": {"agree": 1, "disagree": 0}}, "PBEsol against r²SCAN": {"on_each_member's_sign": {"agree": 2, "disagree": 0}, "on_each_pair's_order": {"agree": 1, "disagree": 0}, "mean_difference": -0.05, "mean_absolute_difference_as_percent_of_the_mean_size": 4.5, "mean_absolute_difference_in_changes_between_members_as_percent_of_their_mean_size": 15.4}, "RPBE against r²SCAN": {"on_each_member's_sign": {"agree": 2, "disagree": 0}, "on_each_pair's_order": {"agree": 1, "disagree": 0}, "mean_difference": 0.1, "mean_absolute_difference_as_percent_of_the_mean_size": 8.9, "mean_absolute_difference_in_changes_between_members_as_percent_of_their_mean_size": 23.1}}}, {"quantity": "activation energy of that mover's dilute flux in the easiest direction less the perfect crystal's, in eV (with the segregation energy counted)", "methods_and_checks": ["r²SCAN forms and saddles in the DFT code, from a learned potential's search, with the other methods as single points on those structures, scaled to their own lattices. They're at 0 K, with one defect in a small periodic cell. Each activation energy counts from the lowest state in its own cell, so an interface that binds the mover can have a higher one than the crystal and still carry more. H, B, C, N and O were made to travel only as interstitials. Guests weren't tried inside the liner or cap. This sort missed its lab check, of activation energies along wires' interfaces. Differences between liners or caps were off by 0.39 eV, or 128% of their measured size. Real liners and caps are often amorphous, and ours are crystals."], "members": [{"member": "coincidence interface of Ru(0001) with Ti-terminated TiN(111)", "r²SCAN": -1.86, "PBEsol": -2.02, "RPBE": -1.75}, {"member": "coincidence interface of Ru(0001) with β-Si3N4(0001)", "r²SCAN": -2.7, "PBEsol": -2.8, "RPBE": -2.5}], "agreement": {"margin": 0.05, "all methods": {"on_each_member's_sign": {"agree": 2, "disagree": 0}, "on_each_pair's_order": {"agree": 1, "disagree": 0}}, "PBEsol against r²SCAN": {"on_each_member's_sign": {"agree": 2, "disagree": 0}, "on_each_pair's_order": {"agree": 1, "disagree": 0}, "mean_difference": -0.13, "mean_absolute_difference_as_percent_of_the_mean_size": 5.7, "mean_absolute_difference_in_changes_between_members_as_percent_of_their_mean_size": 7.1}, "RPBE against r²SCAN": {"on_each_member's_sign": {"agree": 2, "disagree": 0}, "on_each_pair's_order": {"agree": 1, "disagree": 0}, "mean_difference": 0.155, "mean_absolute_difference_as_percent_of_the_mean_size": 6.8, "mean_absolute_difference_in_changes_between_members_as_percent_of_their_mean_size": 10.7}}}]}